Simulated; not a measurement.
{"series": "Grain boundaries in RhAl (CsCl type): the misorientation of the (310) twin, on other planes through [001]", "what_changes": "the plane's inclination to (310)", "about": "These values are gathered from the members' own records, and the series may have further members that aren't given here. A pair of members is compared in the methods that have both. The methods disagree on it if two put it in opposite orders, each by more than any stated margin, and it's otherwise too close to tell if one is within that margin. Signs are counted likewise. A percentage is null where the mean size is within the margin. Agreement between methods doesn't show that they're right.", "quantities": [{"quantity": "the boundary's energy, in J/m²", "methods_and_checks": [{"for": ["0°, Σ5 (310)[001] symmetric tilt boundary"], "about": "DFT at 0 K in the DFT code, on the lowest form that a search with potentials found, but for any that was set aside. r²SCAN relaxed it, and PBEsol and RPBE are single points, scaled to their own bulk volumes. The boundary has the crystal's own composition. The parted faces keep the boundary's repeat, or a small multiple of it, with no larger reconstruction, and may keep part of the boundary. A larger repeat or a further search may find a weaker cut. Our energies of conducting compounds' boundaries have no lab check, as we found no usable measurement."}, {"for": ["18.4°, Σ5 (430)/(100)[001] asymmetric tilt boundary", "45.0°, Σ5 (210)[001] symmetric tilt boundary"], "about": "DFT at 0 K in the DFT code, on the lowest form that a search with potentials found, but for any that was set aside. r²SCAN relaxed it, and PBEsol and RPBE are single points, scaled to their own bulk volumes. The boundary has the crystal's own composition. The parted faces keep the boundary's repeat, with no larger reconstruction, and may keep part of the boundary. A larger repeat or a further search may find a weaker cut. Our energies of conducting compounds' boundaries have no lab check, as we found no usable measurement."}], "members": [{"member": "0°, Σ5 (310)[001] symmetric tilt boundary", "r²SCAN": 1.503, "PBEsol": 1.473, "RPBE": 1.284}, {"member": "18.4°, Σ5 (430)/(100)[001] asymmetric tilt boundary", "r²SCAN": 1.697, "PBEsol": 1.656, "RPBE": 1.444}, {"member": "45.0°, Σ5 (210)[001] symmetric tilt boundary", "r²SCAN": 1.694, "PBEsol": 1.654, "RPBE": 1.451}], "agreement": {"margin": 0.02, "all methods": {"on_each_member's_sign": {"agree": 3, "disagree": 0}, "on_each_pair's_order": {"agree": 2, "disagree": 0, "too_close_to_tell": 1}}, "PBEsol against r²SCAN": {"on_each_member's_sign": {"agree": 3, "disagree": 0}, "on_each_pair's_order": {"agree": 2, "disagree": 0, "too_close_to_tell": 1}, "mean_difference": -0.037, "mean_absolute_difference_as_percent_of_the_mean_size": 2.3, "mean_absolute_difference_in_changes_between_members_as_percent_of_their_mean_size": 5.7}, "RPBE against r²SCAN": {"on_each_member's_sign": {"agree": 3, "disagree": 0}, "on_each_pair's_order": {"agree": 2, "disagree": 0, "too_close_to_tell": 1}, "mean_difference": -0.238, "mean_absolute_difference_as_percent_of_the_mean_size": 14.6, "mean_absolute_difference_in_changes_between_members_as_percent_of_their_mean_size": 17.5}}}, {"quantity": "the work of separation, in J/m²", "methods_and_checks": [{"for": ["0°, Σ5 (310)[001] symmetric tilt boundary"], "about": "DFT at 0 K in the DFT code, on the lowest form that a search with potentials found, but for any that was set aside. r²SCAN relaxed it, and PBEsol and RPBE are single points, scaled to their own bulk volumes. The boundary has the crystal's own composition. The parted faces keep the boundary's repeat, or a small multiple of it, with no larger reconstruction, and may keep part of the boundary. A larger repeat or a further search may find a weaker cut. Our energies of conducting compounds' boundaries have no lab check, as we found no usable measurement."}, {"for": ["18.4°, Σ5 (430)/(100)[001] asymmetric tilt boundary", "45.0°, Σ5 (210)[001] symmetric tilt boundary"], "about": "DFT at 0 K in the DFT code, on the lowest form that a search with potentials found, but for any that was set aside. r²SCAN relaxed it, and PBEsol and RPBE are single points, scaled to their own bulk volumes. The boundary has the crystal's own composition. The parted faces keep the boundary's repeat, with no larger reconstruction, and may keep part of the boundary. A larger repeat or a further search may find a weaker cut. Our energies of conducting compounds' boundaries have no lab check, as we found no usable measurement."}], "members": [{"member": "0°, Σ5 (310)[001] symmetric tilt boundary", "r²SCAN": 3.4, "PBEsol": 3.6, "RPBE": 2.79}, {"member": "18.4°, Σ5 (430)/(100)[001] asymmetric tilt boundary", "r²SCAN": 3.13, "PBEsol": 3.38, "RPBE": 2.57}, {"member": "45.0°, Σ5 (210)[001] symmetric tilt boundary", "r²SCAN": 3.05, "PBEsol": 3.28, "RPBE": 2.46}], "agreement": {"margin": 0.04, "all methods": {"on_each_member's_sign": {"agree": 3, "disagree": 0}, "on_each_pair's_order": {"agree": 3, "disagree": 0}}, "PBEsol against r²SCAN": {"on_each_member's_sign": {"agree": 3, "disagree": 0}, "on_each_pair's_order": {"agree": 3, "disagree": 0}, "mean_difference": 0.227, "mean_absolute_difference_as_percent_of_the_mean_size": 7.1, "mean_absolute_difference_in_changes_between_members_as_percent_of_their_mean_size": 14.3}, "RPBE against r²SCAN": {"on_each_member's_sign": {"agree": 3, "disagree": 0}, "on_each_pair's_order": {"agree": 3, "disagree": 0}, "mean_difference": -0.587, "mean_absolute_difference_as_percent_of_the_mean_size": 18.4, "mean_absolute_difference_in_changes_between_members_as_percent_of_their_mean_size": 14.3}}}, {"quantity": "the excess volume, in Å³/Å²", "methods_and_checks": [{"for": ["0°, Σ5 (310)[001] symmetric tilt boundary"], "about": "DFT at 0 K in the DFT code, on the lowest form that a search with potentials found, but for any that was set aside. r²SCAN relaxed it, and PBEsol and RPBE are single points, scaled to their own bulk volumes. The boundary has the crystal's own composition. The parted faces keep the boundary's repeat, or a small multiple of it, with no larger reconstruction, and may keep part of the boundary. A larger repeat or a further search may find a weaker cut. Our energies of conducting compounds' boundaries have no lab check, as we found no usable measurement."}, {"for": ["18.4°, Σ5 (430)/(100)[001] asymmetric tilt boundary", "45.0°, Σ5 (210)[001] symmetric tilt boundary"], "about": "DFT at 0 K in the DFT code, on the lowest form that a search with potentials found, but for any that was set aside. r²SCAN relaxed it, and PBEsol and RPBE are single points, scaled to their own bulk volumes. The boundary has the crystal's own composition. The parted faces keep the boundary's repeat, with no larger reconstruction, and may keep part of the boundary. A larger repeat or a further search may find a weaker cut. Our energies of conducting compounds' boundaries have no lab check, as we found no usable measurement."}], "members": [{"member": "0°, Σ5 (310)[001] symmetric tilt boundary", "r²SCAN": 0.47}, {"member": "18.4°, Σ5 (430)/(100)[001] asymmetric tilt boundary", "r²SCAN": 0.48}, {"member": "45.0°, Σ5 (210)[001] symmetric tilt boundary", "r²SCAN": 0.42}]}]}